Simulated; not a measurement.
{"material": "Cmcm TiSi₂(010) on F-43m BeS(110)", "family": "metals on semiconductors and insulators", "design": {"substrate": "BeS", "film": "TiSi2 Cmcm", "fit": 1}, "method": "One abrupt interface between two stoichiometric slabs in vacuum, at 0 K, with the film strained to the substrate. Indices are on the axes of each space group's standard setting. Each crystal was relaxed beforehand in r²SCAN+rVV10 in VASP. The learned potential PET-MAD ranked its faces and endings, and with D3 chose the arrangement, and but for magnetic metals and some other magnets set the film's thinning and inner displacements and each slab's far face, which DFT holds as they are. r²SCAN+rVV10 in our DFT code (PAW, 480 eV, dipole correction) relaxed up to 6 Å on each side of the interface, and the same atoms of each slab alone, for up to three pairs of endings. The values are those of the pair with the highest work of separation less the cost of its two cuts, which is the potential's less what the bare slabs gain in DFT. Band edges are those of the unstrained bulk crystals in HSE06, plus any spin–orbit shift from r²SCAN in VASP, lined up by the atoms' potentials in each slab's middle, and followed to the interface along any field there.", "check_against_measurements": {"summary": "The barriers were compared with published measurements on 249 pairs, whatever face was measured and with a pair's two barriers related by its measured gap, and were 0.45 eV off for electrons and 0.53 for holes (root mean square), with the largest misses on wide gaps. Their differences between two substrates under one metal beat predicting none, though for electrons only narrowly without the gaps of over 5 eV, but those between two metals on one substrate didn't: they were 0.44 eV off against 0.38, though 70% of those measured at 0.2 eV or more had the right sign. The works were compared with those of 62 pairs, mostly from liquid drops on ceramics or glass and then raised by 28% (the median by which the solid metals' calculated surface energies exceed their liquids' measured surface tensions), and were 0.76 J/m² too high on average, most of all on nitrides, SiC and diamond, and their differences were worse than predicting none (1.04 against 0.54 J/m²). The dipole is unchecked. Where two metals' barriers were calculated to differ by 0.65 eV or more, the measured difference was typically a third of that, so a ranking of metals is the calculation's, and may not hold in real contacts. The 25 electron barriers that were calculated at 0.6 eV or less, with 1.5 eV or more for holes, were 0.5 eV too low on average. About a fifth of the library was added after this comparison: most of its magnets, ordered alloys and semimetals, every crystal of over 24 atoms, and those with Pr, Nd or a noble gas. Eleven electron barriers with those metals, seven of them Cr's, were then 0.77 eV off, or 0.43 without Cr on BN, which was 2.2 eV too low. Three more were stopped unfinished.", "properties": {"electron barrier": {"bar": "missed, with an error in a change of substrate of 0.63 eV, against a bar of 0.40 and 1.31 for predicting no change", "least_change_taken_as_resolved": "0.65 eV"}, "hole barrier": {"bar": "missed, with an error in a change of substrate of 0.80 eV, against a bar of 0.40 and 1.71 for predicting no change", "least_change_taken_as_resolved": "0.8 eV"}}, "failed": {"a barrier's change between two metals on one substrate": "an error of 0.44 eV, against a bar of 0.40 and 0.38 for predicting no change", "work of separation": "an error in a change of 1.04 J/m², against a bar of 0.45 and 0.54 for predicting no change"}}, "known_limit": "Against measurements of liquid metals on crystals with a gap, this method's works of separation did worse than predicting no change. They are those of ideal, clean faces, and can be many times the measured ones, above all on diamond, SiC and nitrides. Our DFT code often warns that a k-mesh, which is shifted off Γ, lacks the crystal's symmetry. For 107 bulk crystals with that warning, the HSE06 gaps were within 0.1 eV of VASP's. Its effect on the slabs is untested.", "warnings": ["Nothing tests how far the two crystals would react in time, or whether this interface could be grown. Other faces, endings or oxygen contents can give very different values."], "substrate": {"formula": "BeS", "space_group": "F-43m", "lattice_lengths_A": [4.865, 4.865, 4.865], "face": "(110)", "cells_in_the_ending": 1, "outer_planes_before_relaxing": "BeS, BeS at 1.7 Å", "on_the_relaxed_bare_face": "each element's outermost atom lies at a depth of 0.0 Å for S and 0.5 Å for Be", "hse06_gap_eV": 4.08, "r2scan_rvv10_gap_without_spin_orbit_coupling_eV": 3.53, "spin_orbit_coupling_included": false, "bare_ionisation_energy_eV": 7.18, "bare_electron_affinity_eV": 3.1}, "film": {"formula": "TiSi2", "space_group": "Cmcm", "lattice_lengths_A": [3.522, 13.501, 3.563], "face": "(010)", "cells_in_the_ending": 1, "outer_planes_before_relaxing": "Ti, Si at 0.6 Å, Si at 2.2 Å, Ti at 2.8 Å", "on_the_relaxed_bare_face": "each element's outermost atom lies at a depth of 0.0 Å for Si and 0.3 Å for Ti", "note": "The lattice lengths are the unstrained crystal's, and the bare levels the strained film's.", "bare_work_function_eV": 4.04}, "fit": "4 cells of TiSi₂(010) on 3 of BeS(110), with [10-1] along [001], in 50.2 Å² and 114 atoms; the film is strained by +3.0% and −3.0% in the plane and +0.0% along its normal", "values": {"electron_barrier_eV": 1.5, "hole_barrier_eV": 2.58, "work_of_separation_J_per_m2": 1.07, "shortest_distance_across_A": 2.39, "interface_dipole_eV": -0.56}, "standard_errors": {}, "definitions": {"electron_barrier_eV": "The substrate's conduction edge less the Fermi level.", "hole_barrier_eV": "The Fermi level less the substrate's valence edge.", "work_of_separation_J_per_m2": "The energy to part the interface into two relaxed slabs, with the film still strained.", "shortest_distance_across_A": "The shortest distance between an atom of the substrate and one of the film.", "interface_dipole_eV": "How far joining raises the film's levels against the substrate's, from where a common vacuum level puts them."}, "search": ["the learned potential PET-MAD, with D3's dispersion, relaxed 30 placings of 3 pairs of endings, and has a work of separation of 1.26 J/m² for this one", "BeS ends, before relaxing and in one cell of its face, in BeS, BeS at 1.7 Å", "TiSi₂ ends, before relaxing and in one cell of its face, in Ti, Si at 0.6 Å, Si at 2.2 Å, Ti at 2.8 Å"], "other_endings": ["in the same DFT with TiSi₂ ending in Si, Ti at 0.6 Å, Si₂ at 2.6 Å, which ranks 0.49 J/m² behind: electron barrier 1.59 eV, hole barrier 2.49 eV, dipole −0.45 eV and work of separation 0.49 J/m², with a bare work function of 4.24 eV for TiSi₂ and Si–S nearest across (its joined cell's furthest atom, of S, moved 0.17 Å)", "in the same DFT with TiSi₂ ending in Si₂, Ti at 2.0 Å, Si at 2.6 Å, which ranks 0.52 J/m² behind: electron barrier 1.67 eV, hole barrier 2.41 eV, dipole +0.48 eV and work of separation 0.59 J/m², with a bare work function of 5.24 eV for TiSi₂ and Si–S nearest across (its joined cell's furthest atom, of Si, moved 0.21 Å)"], "bonding": "shortest distance across 2.39 Å (Ti–Be, the film's atom first); contacts within 1.17 times their covalent radii and 0.7 Å of both atoms' shortest: Ti–Be 6.0 per nm² at 2.39–2.80 Å, Ti–S 10.0 per nm² at 2.40–2.78 Å", "structure": {"cell_A": [[0.0, 4.865, 0.0], [-10.32, 0.0, 0.0], [0.0, 0.0, 44.8]], "symbols": "Be S Be S Be S Be S Be S Be S Be S Be S Be S Be S Be S Be S Be S Be S Be S Be S Be S Be S Be S Be S Be S Be S Be S Be S Be S Be S Be S Be S Be S Be S Be S Be S Be S Si Si Ti Si Si Ti Si Si Ti Si Si Ti Si Si Ti Si Si Ti Si Si Ti Si Si Ti Si Si Ti Si Si Ti Si Si Ti Si Si Ti Si Si Ti Si Si Ti Si Si Ti Si Si Ti", "substrate_atoms": 66, "positions_from_the_learned_potential_A": [[-6.88, 4.53, 7.52], [-5.16, 3.59, 7.03], [-5.16, 2.43, 8.78], [-6.88, 1.22, 8.84], [-6.88, 4.86, 10.57], [-5.16, 3.64, 10.54], [-5.16, 2.43, 12.26], [-6.88, 1.22, 12.26], [-6.88, 0.0, 13.98], [-5.16, 3.65, 13.98], [-5.16, 2.43, 15.7], [-6.88, 1.22, 15.7], [-6.88, 0.0, 17.42], [-5.16, 3.65, 17.42], [-5.16, 2.43, 19.14], [-6.88, 1.22, 19.14], [-6.89, 0.01, 20.86], [-5.17, 3.66, 20.86], [-5.15, 2.41, 22.51], [-6.86, 1.24, 22.62], [-6.83, 4.86, 24.34], [-5.15, 3.54, 24.3], [-3.44, 4.53, 7.52], [-1.72, 3.59, 7.03], [-1.72, 2.43, 8.78], [-3.44, 1.22, 8.84], [-3.44, 4.86, 10.57], [-1.72, 3.64, 10.54], [-1.72, 2.43, 12.26], [-3.44, 1.22, 12.26], [-3.44, 0.0, 13.98], [-1.72, 3.65, 13.98], [-1.72, 2.43, 15.7], [-3.44, 1.22, 15.7], [-3.44, 0.0, 17.42], [-1.72, 3.65, 17.42], [-1.72, 2.43, 19.14], [-3.44, 1.22, 19.14], [-3.44, 4.84, 20.79], [-1.72, 3.66, 20.86], [-1.73, 2.41, 22.52], [-3.44, 1.21, 22.5], [-3.44, 4.73, 23.98], [-1.73, 3.55, 24.3], [-0.0, 4.53, 7.52], [-8.6, 3.59, 7.03], [-8.6, 2.43, 8.78], [-10.32, 1.22, 8.84], [-10.32, 4.86, 10.57], [-8.6, 3.64, 10.54], [-8.6, 2.43, 12.26], [0.0, 1.22, 12.26], [-10.32, 0.0, 13.98], [-8.6, 3.65, 13.98], [-8.6, 2.43, 15.7], [-10.32, 1.22, 15.7], [-10.32, 0.0, 17.42], [-8.6, 3.65, 17.42], [-8.6, 2.43, 19.14], [-10.32, 1.22, 19.14], [-10.31, 0.01, 20.86], [-8.6, 3.65, 20.86], [-8.6, 2.43, 22.55], [-0.02, 1.25, 22.61], [-0.05, 4.86, 24.33], [-8.6, 3.78, 24.15], [-9.86, 3.22, 37.77], [-9.84, 0.79, 37.75], [-0.82, 4.44, 35.74], [-8.56, 4.44, 35.24], [-2.11, 0.79, 33.62], [-9.85, 0.79, 33.01], [-0.82, 4.44, 31.06], [-8.56, 4.45, 31.03], [-9.86, 3.25, 29.08], [-9.86, 0.84, 28.48], [-0.81, 4.54, 26.86], [-0.83, 2.1, 26.36], [-4.7, 3.22, 37.77], [-4.68, 0.79, 37.75], [-5.98, 4.44, 35.74], [-3.4, 4.44, 35.24], [-7.27, 0.79, 33.62], [-4.69, 0.79, 33.01], [-5.98, 4.44, 31.06], [-3.4, 4.43, 31.04], [-4.68, 3.21, 29.08], [-4.69, 0.78, 28.48], [-6.05, 4.54, 26.86], [-5.93, 2.1, 26.39], [-2.12, 0.79, 37.77], [-2.1, 3.22, 37.75], [-3.4, 2.0, 35.74], [-0.82, 2.0, 35.24], [-4.69, 3.22, 33.62], [-2.11, 3.22, 33.01], [-3.39, 2.0, 31.06], [-0.82, 2.01, 31.03], [-2.12, 0.77, 29.08], [-2.11, 3.19, 28.39], [-3.37, 1.8, 26.79], [-3.43, 4.23, 26.36], [-7.28, 0.79, 37.77], [-7.26, 3.22, 37.75], [-8.56, 2.0, 35.74], [-5.98, 2.0, 35.24], [-9.85, 3.22, 33.62], [-7.27, 3.22, 33.01], [-8.56, 2.02, 31.06], [-5.98, 2.01, 31.03], [-7.27, 0.8, 29.08], [-7.26, 3.23, 28.45], [-8.55, 2.01, 26.82], [-8.58, 4.45, 26.43]], "relaxed_positions_A": [[-6.88, 4.53, 7.52], [-5.16, 3.59, 7.03], [-5.16, 2.43, 8.78], [-6.88, 1.22, 8.84], [-6.88, 4.86, 10.57], [-5.16, 3.64, 10.54], [-5.16, 2.43, 12.26], [-6.88, 1.22, 12.26], [-6.88, 0.0, 13.98], [-5.16, 3.65, 13.98], [-5.16, 2.43, 15.7], [-6.88, 1.22, 15.7], [-6.88, 0.0, 17.42], [-5.16, 3.65, 17.42], [-5.16, 2.43, 19.14], [-6.88, 1.22, 19.14], [-6.89, 0.01, 20.87], [-5.16, 3.65, 20.85], [-5.15, 2.41, 22.54], [-6.86, 1.23, 22.61], [-6.82, 4.86, 24.33], [-5.15, 3.52, 24.32], [-3.44, 4.53, 7.52], [-1.72, 3.59, 7.03], [-1.72, 2.43, 8.78], [-3.44, 1.22, 8.84], [-3.44, 4.86, 10.57], [-1.72, 3.64, 10.54], [-1.72, 2.43, 12.26], [-3.44, 1.22, 12.26], [-3.44, 0.0, 13.98], [-1.72, 3.65, 13.98], [-1.72, 2.43, 15.7], [-3.44, 1.22, 15.7], [-3.44, 0.0, 17.42], [-1.72, 3.65, 17.42], [-1.72, 2.43, 19.14], [-3.44, 1.22, 19.14], [-3.44, 4.84, 20.81], [-1.72, 3.65, 20.85], [-1.73, 2.41, 22.55], [-3.44, 1.2, 22.5], [-3.45, 4.81, 24.06], [-1.74, 3.56, 24.31], [-0.0, 4.53, 7.52], [-8.6, 3.59, 7.03], [-8.6, 2.43, 8.78], [-10.32, 1.22, 8.84], [-10.32, 4.86, 10.57], [-8.6, 3.64, 10.54], [-8.6, 2.43, 12.26], [0.0, 1.22, 12.26], [-10.32, 0.0, 13.98], [-8.6, 3.65, 13.98], [-8.6, 2.43, 15.7], [-10.32, 1.22, 15.7], [-10.32, 0.0, 17.42], [-8.6, 3.65, 17.42], [-8.6, 2.43, 19.14], [-10.32, 1.22, 19.14], [-10.31, 0.01, 20.88], [-8.6, 3.64, 20.86], [-8.6, 2.42, 22.58], [-0.02, 1.23, 22.61], [-0.04, 4.88, 24.35], [-8.6, 3.79, 24.15], [-9.86, 3.23, 37.86], [-9.84, 0.8, 37.84], [-0.82, 4.45, 35.83], [-8.56, 4.45, 35.33], [-2.11, 0.8, 33.71], [-9.85, 0.8, 33.1], [-0.82, 4.45, 31.12], [-8.56, 4.46, 31.11], [-9.86, 3.26, 29.15], [-9.85, 0.84, 28.51], [-0.81, 4.53, 26.91], [-0.81, 2.09, 26.39], [-4.7, 3.23, 37.86], [-4.68, 0.8, 37.84], [-5.98, 4.45, 35.83], [-3.4, 4.45, 35.33], [-7.27, 0.8, 33.71], [-4.69, 0.8, 33.1], [-5.97, 4.45, 31.12], [-3.4, 4.44, 31.1], [-4.68, 3.23, 29.13], [-4.66, 0.8, 28.48], [-6.05, 4.54, 26.9], [-5.92, 2.1, 26.4], [-2.12, 0.8, 37.86], [-2.1, 3.23, 37.84], [-3.4, 2.02, 35.83], [-0.82, 2.02, 35.33], [-4.69, 3.23, 33.71], [-2.11, 3.23, 33.1], [-3.4, 2.01, 31.12], [-0.82, 2.02, 31.1], [-2.12, 0.78, 29.15], [-2.12, 3.19, 28.42], [-3.35, 1.81, 26.77], [-3.44, 4.25, 26.39], [-7.28, 0.8, 37.86], [-7.26, 3.23, 37.84], [-8.56, 2.02, 35.83], [-5.98, 2.02, 35.33], [-9.85, 3.23, 33.71], [-7.27, 3.23, 33.1], [-8.57, 2.03, 31.12], [-5.98, 2.02, 31.1], [-7.26, 0.81, 29.12], [-7.29, 3.24, 28.49], [-8.56, 2.03, 26.84], [-8.6, 4.48, 26.46]], "largest_force_eV_per_A": 0.039}, "run_times": ["structure search with the learned potential PET-MAD and D3 (114 atoms): 198 s on 16 vCPUs (Intel Xeon).", "r²SCAN+rVV10 potentials and edges of a bulk crystal in our DFT code (2 atoms): 4 s on 16 vCPUs (AMD EPYC).", "HSE06 band edges of a bulk crystal in our DFT code (2 atoms): 6 s on 16 vCPUs (AMD EPYC).", "r²SCAN+rVV10 relaxation of a slab in our DFT code, 7 runs (48 to 114 atoms): 33 to 372 s each on 16 vCPUs (AMD EPYC, Intel Xeon).", "r²SCAN+rVV10 single point of a slab in our DFT code, 7 runs (48 to 114 atoms): 24 to 224 s each on 16 vCPUs (AMD EPYC, Intel Xeon)."]}